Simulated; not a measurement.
{"reaction": "Rh(C2H4)2(acac) + N2H4 → Rh(NH2NH)(C2H4)2 + Hacac", "what": "Protolysis in the gas: the NH2NH of N2H4 takes the place of acac on Rh, and that leaves with its H.", "abbreviations": {"Hacac": "acetylacetone (enol), C5H8O2", "acac": "acetylacetonate, C5H7O2"}, "about": "One reaction of two uncharged molecules in the gas. The first is a precursor for atomic layer or chemical vapour deposition, a fragment of one or the product of its earlier exchanges, and the other a co-reactant, etchant, by-product or radical that it may meet. Such reactions run where doses overlap, and are only analogues of those on a surface. The reaction was listed by rule, so the same pair may react faster in another way, and its molecules may never have been made. Each is taken as a monomer, though some, such as BH3 and many of Al's, dimerise. Formulas show which atoms are joined, and no multiple bonds.", "method": {"program": "PySCF 2.15.1, in Gaussian basis sets with density fitting. Elements beyond Kr have scalar-relativistic core potentials, and lighter ones no relativity.", "search": "The learned potential OrbMol-v2 searched each molecule's shapes, conformers and spins. It sought the path from random guesses with the bonds half made, and by drawing the free molecules together, and followed each saddle down on both sides. Isomers of one complex are taken to interconvert freely.", "structures": "The lowest few forms of each molecule and the lowest path's saddles were relaxed in ωB97X-D3(BJ), in def2-TZVP with def2-SVP on C and H. So were that path's intermediates, and the reactants' complex and the deepest one where the potential binds them by over 34 kJ/mol, in one whole spin. That functional also gave the harmonic vibrations (by finite differences), the dipoles, the Mayer bond orders and the Hirshfeld charges, whose free atoms are spherical, spin-restricted Hartree–Fock ones.", "energies": "Single points on those structures in def2-TZVPD, with no counterpoise correction. ωB97M-V is the main method, and each molecule has the spin that is lowest in it. Open shells are unrestricted, and so is a singlet saddle, pair's complex or molecule with a partly filled d shell, where ωB97X-D3(BJ) finds that lower. Those states were tested for stability only in that functional, from which the others start. The d⁰ molecules of Cr, Ru and Os were tested too, unless a doubt says otherwise, but are taken as open shells only where all four functionals prefer that by 8 kJ/mol or more, since exact exchange favours it. Other singlet molecules are restricted and untested. r²SCAN has no exact exchange, and usually puts barriers too low. Spin–orbit coupling is left out, but for the levels of free O, OH and halogen atoms, which are from separate first-order PBE0 runs in our DFT code.", "thermal_terms": "Ideal gases at 1 bar, of rigid rotors with unscaled harmonic vibrations, each in one conformer. The entropy of modes under about 100 cm⁻¹ is damped by Grimme's formula. All the methods share these terms.", "rates": "Transition-state theory from the free reactants over each saddle, with Eckart's tunnelling. That is in series with their meeting, as hard spheres 5 Å across, and with the products' parting, by detailed balance with such a meeting (or for a single product, with its falling apart at kT/h). They're forward rates, in the limit of high pressure, with any complex in a steady state. An error of 10 kJ/mol changes one eightfold at 300 °C. The shared entropies' error can be tenfold too, and isn't in the spread."}, "known_errors": ["Against measurements on small molecules, ωB97M-V missed three of our five marks. Its reaction enthalpies are off by 7 kJ/mol on average (8%) in 27 cases with no transition metal, which passed, and by 20 (24%) in 14 with one, which missed. Its 16 rates of abstraction are off threefold on average, which passed. Its 12 other rates are off twentyfold, and their changes between like cases by 106%, which missed. The worst are its only two of transition metals: Ti(NMe2)4 with NH3 is ten million times too slow, for no known reason, and Fe(CO)4 with H2, which changes spin, 20,000 times too fast. Its 20 activation energies are off by 7 kJ/mol (42%), which missed. In that order CCSD(T), which lacks that Ti case, is off by 6%, 16%, elevenfold, eightfold and 21%. Four more cases have no calculated rate. Nearly all the rates are of silanes and germanes, and none is of Mo, W, Ru, Rh or Ir, nor of an exchange between centres, a silylation, an addition to an oxo or a transfer of O.", "In 47 random cases with a rate, most of them small, a separate search from other random starts gave one over ten times higher in 1 (2%), by 300,000 times, and over ten times lower in 2.", "DFT refines only the potential's lowest saddle for a stage, unless that fails. "], "molecules": {"Rh(C2H4)2(acac)": {"spin": "singlet", "reacting_bonds": ["Rh–O 2.05 Å, order 0.36; summed over that group's 2 donor atoms, 0.72"], "charges_e": ["Rh +0.36"], "dipole_D": 1.29, "symmetry_number": 2}, "N2H4": {"spin": "singlet", "reacting_bonds": ["H–N 1.02 Å, order 0.99"], "dipole_D": 2.04, "symmetry_number": 2}, "Rh(NH2NH)(C2H4)2": {"spin": "singlet", "reacting_bonds": ["Rh–N 2.00 Å, order 0.77; summed over that group's 2 donor atoms, 1.22"], "charges_e": ["Rh +0.26"], "dipole_D": 2.97, "symmetry_number": 1}, "Hacac": {"spin": "singlet", "reacting_bonds": ["H–O 1.01 Å, order 0.86"], "dipole_D": 3.23, "symmetry_number": 1}}, "reaction_enthalpy_at_298_K_kJ_mol": {"ωB97M-V": 96.0, "PW6B95-D3(BJ)": 90.4, "PBE0-D3(BJ)": 81.1, "r²SCAN-D4": 80.9, "range": "15.1 kJ/mol, 17% of their mean size", "signs": "agree"}, "of_which_zero_point_kJ_mol": -1.5, "reaction_entropy_at_298_K_J_mol_K": 29.2, "ωB97M-V_reaction_free_energy_at_1_bar_kJ_mol": {"100 °C": 84.8, "200 °C": 81.3, "300 °C": 77.9, "400 °C": 74.3}, "paths": [{"whole_spin": "singlet", "tries": 240, "path": "The lowest that one search found. A lower one may exist.", "another_search": "Those tries were in two searches, of which the other gave a path that DFT didn't confirm whole.", "stages": [{"saddle_between": "the reactants' complex and the products' complex, by descents in DFT", "imaginary_mode_cm-1": "93i", "enthalpy_over_the_free_reactants_at_298_K_kJ_mol": {"ωB97M-V": 86.3, "PW6B95-D3(BJ)": 89.5, "PBE0-D3(BJ)": 84.2, "r²SCAN-D4": 77.3, "range": "12.2 kJ/mol, 14% of their mean size", "signs": "agree"}, "of_which_zero_point_kJ_mol": 1.0, "entropy_at_298_K_J_mol_K": -164.5, "parting": ["Rh–O 2.16 Å, order 0.19", "H–N 2.40 Å, order 0.00"], "forming": ["Rh–N 1.98 Å, order 0.68", "H–O 0.99 Å, order 0.89"], "charge_on_the_first_reactants_atoms_e": 0.1, "structure_Å": "Rh 0.00 0.00 0.00; C 0.40 -2.11 0.13; H 1.31 -2.24 0.72; H 0.42 -2.60 -0.85; C -0.82 -1.83 0.75; H -1.77 -2.06 0.26; H -0.87 -1.70 1.84; C 0.15 -0.17 -2.07; H 0.59 -1.12 -2.39; H 0.66 0.72 -2.47; C -1.20 -0.09 -1.69; H -1.83 -0.99 -1.71; H -1.76 0.85 -1.79; C 0.64 3.84 4.68; H -0.26 3.75 5.31; H 1.53 3.81 5.31; H 0.59 4.81 4.16; C 0.64 2.73 3.67; O -0.44 2.76 2.90; C 1.67 1.84 3.54; H 2.56 1.99 4.16; C 1.67 0.80 2.54; C 2.97 0.19 2.11; H 3.35 0.82 1.28; H 2.81 -0.82 1.72; H 3.72 0.18 2.91; O 0.60 0.43 2.03; N 0.08 1.97 -0.17; H -0.24 2.38 -1.05; H -0.38 2.08 2.18; N 1.31 2.59 0.22; H 1.96 2.64 -0.56; H 1.13 3.55 0.51"}], "lowest_complexes_found": [{"what": "the products' complex", "enthalpy_over_the_free_reactants_at_298_K_kJ_mol": {"ωB97M-V": 57.8, "PW6B95-D3(BJ)": 55.2, "PBE0-D3(BJ)": 46.2, "r²SCAN-D4": 44.9, "range": "12.9 kJ/mol, 25% of their mean size", "signs": "agree"}, "entropy_at_298_K_J_mol_K": -152.1, "parting": ["Rh–O 3.83 Å, order 0.00", "H–N 3.98 Å, order 0.00"], "forming": ["Rh–N 2.01 Å, order 0.75; summed over that group's 2 donor atoms, 1.25", "H–O 1.01 Å, order 0.86"], "other_bonds_between_the_two": ["O–H 1.61 Å, order 0.16"], "charge_on_the_first_reactants_atoms_e": -0.11}]}], "rates": {"caution": "Some of these results are doubtful; see the notes after them.", "°C": [100, 200, 300, 400], "log10_rate_constant_cm3_per_molecule_and_s": {"ωB97M-V": [-27.1, -24.4, -22.6, -21.3], "PW6B95-D3(BJ)": [-27.6, -24.8, -22.9, -21.6], "PBE0-D3(BJ)": [-26.8, -24.2, -22.4, -21.2], "r²SCAN-D4": [-25.9, -23.4, -21.8, -20.6], "range": [1.7, 1.4, 1.1, 1.0]}, "ωB97M-V_log10_chance_per_collision": [-17.8, -15.1, -13.3, -12.1], "ωB97M-V_limited_at_300_°C_by": "a saddle", "ωB97M-V_tunnelling_factor_at_the_highest_saddle": [1.0, 1.0, 1.0, 1.0], "notes_on_the_results": {"caution": ["The other search's path has no rate, and may lie lower, so the real rate may be far higher than the one given."]}}, "doubts": ["Some of these results are doubtful; see the notes after them."], "notes_on_the_results": {"doubts": ["DFT didn't confirm the potential's lowest saddle for a stage of the singlet path, so the one given is from its next, which was up to 39 kJ/mol higher.", "The other search's path has no rate, and may lie lower, so the real rate may be far higher than the one given."]}, "run_times": ["search over shapes, conformers and spins, with the learned potential OrbMol-v2 (27 atoms): 146 s on 16 vCPUs (AMD EPYC).", "ωB97X-D3(BJ) relaxations and vibrations, and single points in four functionals, in PySCF (27 atoms): 2,553 s on 16 vCPUs (Intel Xeon).", "search over shapes, conformers and spins, with the learned potential OrbMol-v2, 3 runs (6 to 18 atoms): 16 to 90 s each on 4 vCPUs (AMD EPYC, Intel Xeon).", "ωB97X-D3(BJ) relaxations and vibrations, and single points in four functionals, in PySCF (6 atoms): 35 s on 4 vCPUs (AMD EPYC).", "ωB97X-D3(BJ) relaxations and vibrations, and single points in four functionals, in PySCF, 2 runs (15 to 18 atoms): 399 to 1,706 s each on 8 vCPUs (AMD EPYC).", "search for a reaction's path, with the learned potential OrbMol-v2, 2 runs (33 atoms): 3,056 to 3,433 s each on 16 vCPUs (AMD EPYC).", "ωB97X-D3(BJ) saddle search and vibrations, and single points in four functionals, in PySCF (33 atoms): 28,278 s on 16 vCPUs (AMD EPYC).", "ωB97X-D3(BJ) relaxation of a complex, its vibrations, and single points in four functionals, in PySCF, 2 runs (33 atoms): 5,871 to 10,369 s each on 16 vCPUs (AMD EPYC, Intel Xeon).", "a saddle search in PySCF, with no result as it passed its time limit: 60,004 s on 16 vCPUs (Intel Xeon).", "ωB97X-D3(BJ) saddle search and vibrations, and single points in four functionals, in PySCF (33 atoms): 32,030 s on 32 vCPUs (Intel Xeon)."]}